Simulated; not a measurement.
{"material": "P-3m1 BaMg₂P₂(0001) on R-3c Ga₂O₃(0001)", "family": "junctions of semiconductors and insulators", "design": {"substrate": "Ga2O3 R-3c", "film": "BaMg2P2", "fit": 1}, "method": "One abrupt interface between two stoichiometric slabs in vacuum, at 0 K, with the film strained to the substrate. Indices are on the axes of each space group's standard setting. Each crystal was relaxed beforehand in r²SCAN+rVV10 in VASP. The learned potential PET-MAD ranked its faces and endings, and with D3 chose the arrangement, and but for magnetic metals and some other magnets set the film's thinning and inner displacements and each slab's far face, which DFT holds as they are. r²SCAN+rVV10 in our DFT code (PAW, 480 eV, dipole correction) relaxed up to 6 Å on each side of the interface, and the same atoms of each slab alone, for up to three pairs of endings. The values are those of the pair with the highest work of separation less the cost of its two cuts, which is the potential's less what the bare slabs gain in DFT. Band edges are those of the unstrained bulk crystals in HSE06, plus any spin–orbit shift from r²SCAN in VASP, lined up by the atoms' potentials in each slab's middle, and followed to the interface along any field there.", "check_against_measurements": {"summary": "The valence offsets were compared with published measurements on 103 pairs, whatever face was measured, and the conduction offsets on 40, many of them derived from measured gaps. They were 0.91 and 0.93 eV off (root mean square). Half of the valence offsets were within 0.38 eV, but 19 missed by over 1 eV, and the worst by 3.9 eV. Sorted afterwards, those with a face that is said to be made neutral by a partly filled plane, or with a warning of a field, did no better than predicting no change, and those with a gap of over 6 eV were about 1.2 eV off. The work and the dipole are unchecked. About a fifth of the library was added after this comparison: most of its magnets, ordered alloys and semimetals, every crystal of over 24 atoms, and those with Pr, Nd or a noble gas.", "properties": {"valence offset": {"bar": "missed, with a mean error in a change of 0.92 eV, against a bar of 0.35 and 1.76 for predicting no change", "least_change_taken_as_resolved": "0.95 eV"}, "conduction offset": {"bar": "missed, with a mean error in a change of 0.70 eV, against a bar of 0.35 and 1.42 for predicting no change", "least_change_taken_as_resolved": "0.95 eV"}}}, "known_limit": "Our DFT code often warns that a k-mesh, which is shifted off Γ, lacks the crystal's symmetry. For 107 bulk crystals with that warning, the HSE06 gaps were within 0.1 eV of VASP's. Its effect on the slabs is untested.", "warnings": ["Nothing tests how far the two crystals would react in time, or whether this interface could be grown. Other faces, endings or oxygen contents can give very different values."], "caution": "Some of these results are doubtful; see the notes after them.", "substrate": {"formula": "Ga2O3", "space_group": "R-3c", "lattice_lengths_A": [4.985, 4.985, 13.421], "face": "(0001)", "cells_in_the_ending": 1, "outer_planes_before_relaxing": "Ga, O₃ at 0.8 Å, Ga at 1.6 Å, Ga at 2.2 Å", "on_the_relaxed_bare_face": "each element's outermost atom lies at a depth of 0.0 Å for Ga and 0.1 Å for O", "hse06_gap_eV": 4.63, "r2scan_rvv10_gap_without_spin_orbit_coupling_eV": 3.53, "spin_orbit_coupling_included": true, "bare_ionisation_energy_eV": 7.95, "bare_electron_affinity_eV": 3.31}, "film": {"formula": "BaMg2P2", "space_group": "P-3m1", "lattice_lengths_A": [4.35, 4.35, 7.578], "face": "(0001)", "cells_in_the_ending": 1, "outer_planes_before_relaxing": "Mg, P at 0.8 Å, Ba at 2.9 Å", "on_the_relaxed_bare_face": "each element's outermost atom lies at a depth of 0.0 Å for Mg, 0.6 Å for P and 2.8 Å for Ba", "note": "The lattice lengths are the unstrained crystal's, and the bare levels the strained film's.", "hse06_gap_eV": 1.76, "r2scan_rvv10_gap_without_spin_orbit_coupling_eV": 1.44, "spin_orbit_coupling_included": true, "bare_ionisation_energy_eV": 4.32, "bare_electron_affinity_eV": 2.56}, "fit": "4 cells of BaMg₂P₂(0001) on 3 of Ga₂O₃(0001), with [1-210] along [10-10], in 64.6 Å² and 180 atoms; the film is strained by −0.8% and −0.8% in the plane and +0.4% along its normal", "values": {"valence_offset_eV": 3.23, "conduction_offset_eV": 0.36, "work_of_separation_J_per_m2": 1.94, "shortest_distance_across_A": 1.99, "interface_dipole_eV": -0.4, "alignment": "staggered (type II), with the lower conduction edge in Ga₂O₃ and the higher valence edge in BaMg₂P₂"}, "standard_errors": {}, "definitions": {"valence_offset_eV": "The film's valence edge less the substrate's.", "conduction_offset_eV": "The film's conduction edge less the substrate's.", "work_of_separation_J_per_m2": "The energy to part the interface into two relaxed slabs, with the film still strained.", "shortest_distance_across_A": "The shortest distance between an atom of the substrate and one of the film.", "interface_dipole_eV": "How far joining raises the film's levels against the substrate's, from where a common vacuum level puts them."}, "search": ["the learned potential PET-MAD, with D3's dispersion, relaxed 32 placings, and has a work of separation of 1.96 J/m² for this one", "Ga₂O₃ ends, before relaxing and in one cell of its face, in Ga, O₃ at 0.8 Å, Ga at 1.6 Å, Ga at 2.2 Å", "BaMg₂P₂ ends, before relaxing and in one cell of its face, in Mg, P at 0.8 Å, Ba at 2.9 Å"], "other_endings": [], "bonding": "shortest distance across 1.99 Å (Mg–O, the film's atom first); contacts within 1.17 times their covalent radii and 0.7 Å of both atoms' shortest: Mg–O 13.9 per nm² at 1.99–2.42 Å, P–Ga 4.6 per nm² at 2.32 Å, Mg–Ga 1.5 per nm² at 2.84 Å", "structure": {"cell_A": [[0.0, 8.635, 0.0], [-7.478, -4.318, 0.0], [0.0, 0.0, 51.84]], "symbols": "Ga O O O Ga Ga O O O Ga Ga O O O Ga Ga O O O Ga Ga O O O Ga Ga O O O Ga Ga O O O Ga Ga O O O Ga Ga O O O Ga Ga O O O Ga Ga O O O Ga Ga O O O Ga Ga O O O Ga Ga O O O Ga Ga O O O Ga Ga O O O Ga Ga O O O Ga Ga O O O Ga Ga O O O Ga Ga O O O Ga Ga O O O Ga Ga O O O Ga Ga O O O Ga Ga O O O Ga Mg P Ba P Mg Mg P Ba P Mg Mg P Ba P Mg Mg P Ba P Mg Mg P Ba P Mg Mg P Ba P Mg Mg P Ba P Mg Mg P Ba P Mg Mg P Ba P Mg Mg P Ba P Mg Mg P Ba P Mg Mg P Ba P Mg", "substrate_atoms": 120, "positions_from_the_learned_potential_A": [[-4.99, 2.88, 6.56], [-3.22, 2.94, 6.7], [-5.92, 4.38, 6.7], [-0.83, 1.32, 6.7], [-2.49, 1.44, 7.59], [-2.49, 4.32, 7.94], [-1.73, 2.78, 8.94], [-4.03, 1.43, 8.94], [-1.72, 0.11, 8.94], [-4.99, 2.88, 9.79], [-2.49, 1.44, 10.36], [-5.74, 1.57, 11.19], [-3.47, 2.88, 11.19], [-5.74, 4.19, 11.19], [-2.49, 4.32, 12.01], [-4.99, 2.88, 12.6], [-4.23, 1.31, 13.42], [-4.01, 4.32, 13.42], [-1.74, 3.01, 13.42], [-2.49, 1.44, 14.25], [-2.49, 4.32, 14.84], [-3.25, 0.13, 15.66], [-0.98, 1.44, 15.66], [-3.25, 2.75, 15.66], [-4.99, 2.88, 16.49], [-2.49, 1.44, 17.07], [-4.22, 4.19, 17.93], [-6.49, 2.86, 17.9], [-4.22, 1.57, 17.94], [-2.49, 4.32, 18.73], [-4.97, 2.86, 19.31], [-3.23, 2.98, 20.21], [-5.95, 4.29, 20.08], [-0.74, 1.33, 20.08], [-2.42, 1.44, 20.97], [-2.49, 4.32, 21.61], [-1.6, 2.81, 22.41], [-4.11, 1.37, 22.63], [-1.66, 0.24, 22.29], [-5.22, 2.81, 23.15], [-0.0, 2.88, 6.56], [-5.71, -1.38, 6.7], [-0.94, 4.38, 6.7], [-3.32, 5.63, 6.7], [-4.99, 5.76, 7.59], [-4.99, 0.0, 7.94], [-4.22, -1.54, 8.94], [-6.53, -2.88, 8.94], [-4.21, 4.42, 8.94], [-0.0, 2.88, 9.79], [-4.99, -2.88, 10.36], [-0.76, 1.57, 11.19], [-5.97, -1.44, 11.19], [-0.76, 4.19, 11.19], [-4.99, -0.0, 12.01], [-0.0, 2.88, 12.6], [-6.72, -3.01, 13.42], [-6.5, -0.0, 13.42], [-4.23, -1.31, 13.42], [-4.99, 5.76, 14.25], [-4.99, -0.0, 14.84], [-5.74, 4.45, 15.66], [-3.47, 5.76, 15.66], [-5.74, -1.57, 15.66], [-0.0, 2.88, 16.49], [-4.99, 5.76, 17.07], [-6.72, -0.12, 17.94], [-1.52, 2.89, 17.93], [-6.71, -2.73, 17.9], [-4.99, 0.0, 18.71], [-7.47, -1.41, 19.31], [-5.73, -1.32, 20.19], [-0.96, 4.34, 20.21], [-3.28, 5.63, 20.21], [-5.02, 5.69, 20.97], [-4.99, -0.0, 21.5], [-4.24, -1.44, 22.63], [-6.43, -3.0, 22.29], [-4.24, 4.3, 22.41], [-7.3, -1.61, 23.14], [-2.49, 7.2, 6.56], [-0.73, 7.26, 6.7], [-3.43, 0.06, 6.7], [-5.82, 1.32, 6.7], [-0.0, 5.76, 7.59], [-0.0, 0.0, 7.94], [-6.71, 2.78, 8.94], [-1.54, 5.75, 8.94], [-6.7, 0.11, 8.94], [-2.49, -1.44, 9.79], [-0.0, 5.76, 10.36], [-3.25, 5.89, 11.19], [-0.98, 7.2, 11.19], [-3.25, -0.13, 11.19], [-0.0, 8.64, 12.01], [-2.49, 7.2, 12.6], [-1.74, 5.63, 13.42], [-1.51, -0.0, 13.42], [-6.72, 3.01, 13.42], [-0.0, 5.76, 14.25], [-0.0, 8.64, 14.84], [-0.76, 4.45, 15.66], [-5.97, 1.44, 15.66], [-0.76, 7.07, 15.66], [-2.49, 7.2, 16.49], [-0.0, 5.76, 17.07], [-1.75, -0.13, 17.9], [-4.01, -1.44, 17.94], [-1.74, 5.88, 17.93], [-7.48, 4.32, 18.65], [-2.52, -1.45, 19.31], [-0.78, 7.33, 20.08], [-3.47, 0.01, 20.2], [-5.75, 1.3, 20.19], [-0.04, 5.82, 20.97], [-7.48, 4.32, 21.43], [-6.85, 2.76, 22.27], [-1.63, 5.85, 22.42], [-6.61, 0.07, 22.63], [-2.43, -1.2, 23.15], [-2.51, 4.32, 45.28], [-5.0, 4.32, 44.71], [-3.75, 2.16, 42.52], [-2.51, 4.32, 40.43], [-5.0, 4.32, 39.67], [-2.51, 4.32, 37.8], [-5.0, 4.32, 37.04], [-3.75, 2.16, 34.93], [-2.51, 4.32, 32.81], [-5.0, 4.32, 32.05], [-2.51, 4.32, 30.19], [-5.0, 4.32, 29.43], [-3.65, 2.15, 27.32], [-2.5, 4.32, 25.26], [-4.58, 5.54, 23.92], [-6.25, -2.16, 45.28], [-1.26, 2.16, 44.71], [-0.01, 0.0, 42.52], [-6.24, -2.16, 40.43], [-1.26, 2.16, 39.67], [-6.25, -2.16, 37.8], [-1.26, 2.16, 37.04], [-0.01, 0.0, 34.93], [-6.24, -2.16, 32.81], [-1.26, 2.16, 32.05], [-6.25, -2.16, 30.19], [-1.26, 2.16, 29.43], [-0.02, 0.0, 27.16], [-6.42, -1.98, 25.27], [-2.5, 1.9, 23.93], [-2.51, -0.0, 45.28], [-5.0, -0.0, 44.71], [-3.75, -2.16, 42.52], [-2.51, 0.0, 40.43], [-5.0, 0.0, 39.67], [-2.51, 0.0, 37.8], [-5.0, 0.0, 37.04], [-3.75, -2.16, 34.93], [-2.51, 0.0, 32.81], [-5.0, 0.0, 32.05], [-2.51, 0.0, 30.19], [-5.0, 0.0, 29.43], [-3.82, 6.39, 27.32], [-2.57, -0.25, 25.27], [-5.0, 0.01, 24.31], [-6.25, 2.16, 45.28], [-1.26, 6.47, 44.71], [-0.01, 4.32, 42.52], [-6.24, 2.16, 40.43], [-1.26, 6.48, 39.67], [-6.25, 2.16, 37.8], [-1.26, 6.48, 37.04], [-0.01, 4.32, 34.93], [-6.24, 2.16, 32.81], [-1.26, 6.48, 32.05], [-6.25, 2.16, 30.19], [-1.26, 6.48, 29.43], [-0.06, 4.41, 27.32], [-6.0, 2.23, 25.27], [-0.42, 5.5, 23.94]], "relaxed_positions_A": [[-4.99, 2.88, 6.56], [-3.22, 2.94, 6.7], [-5.92, 4.38, 6.7], [-0.83, 1.32, 6.7], [-2.49, 1.44, 7.59], [-2.49, 4.32, 7.94], [-1.73, 2.78, 8.94], [-4.03, 1.43, 8.94], [-1.72, 0.11, 8.94], [-4.99, 2.88, 9.79], [-2.49, 1.44, 10.36], [-5.74, 1.57, 11.19], [-3.47, 2.88, 11.19], [-5.74, 4.19, 11.19], [-2.49, 4.32, 12.01], [-4.99, 2.88, 12.6], [-4.23, 1.31, 13.42], [-4.01, 4.32, 13.42], [-1.74, 3.01, 13.42], [-2.49, 1.44, 14.25], [-2.49, 4.32, 14.84], [-3.25, 0.13, 15.66], [-0.98, 1.44, 15.66], [-3.25, 2.75, 15.66], [-4.99, 2.88, 16.49], [-2.49, 1.44, 17.07], [-4.21, 4.18, 17.9], [-6.49, 2.87, 17.87], [-4.23, 1.57, 17.91], [-2.49, 4.32, 18.73], [-4.97, 2.86, 19.32], [-3.24, 2.98, 20.18], [-5.95, 4.31, 20.05], [-0.76, 1.33, 20.05], [-2.44, 1.44, 21.0], [-2.49, 4.32, 21.6], [-1.62, 2.8, 22.39], [-4.09, 1.38, 22.56], [-1.67, 0.21, 22.24], [-5.22, 2.81, 23.12], [-0.0, 2.88, 6.56], [-5.71, -1.38, 6.7], [-0.94, 4.38, 6.7], [-3.32, 5.63, 6.7], [-4.99, 5.76, 7.59], [-4.99, 0.0, 7.94], [-4.22, -1.54, 8.94], [-6.53, -2.88, 8.94], [-4.21, 4.42, 8.94], [-0.0, 2.88, 9.79], [-4.99, -2.88, 10.36], [-0.76, 1.57, 11.19], [-5.97, -1.44, 11.19], [-0.76, 4.19, 11.19], [-4.99, 0.0, 12.01], [0.0, 2.88, 12.6], [-6.72, -3.01, 13.42], [-6.5, 0.0, 13.42], [-4.23, -1.31, 13.42], [-4.99, 5.76, 14.25], [-4.99, 0.0, 14.84], [-5.74, 4.45, 15.66], [-3.47, 5.76, 15.66], [-5.74, -1.57, 15.66], [0.0, 2.88, 16.49], [-4.99, 5.76, 17.07], [-6.72, -0.13, 17.91], [-1.52, 2.89, 17.9], [-6.72, -2.74, 17.87], [-4.99, 0.0, 18.71], [-7.47, -1.42, 19.32], [-5.73, -1.32, 20.15], [-0.97, 4.34, 20.18], [-3.27, 5.63, 20.18], [-5.0, 5.71, 21.0], [-4.99, -0.0, 21.48], [-4.24, -1.47, 22.56], [-6.46, -2.98, 22.24], [-4.25, 4.32, 22.39], [-7.3, -1.61, 23.12], [-2.49, 7.2, 6.56], [-0.73, 7.26, 6.7], [-3.43, 0.06, 6.7], [-5.82, 1.32, 6.7], [-0.0, 5.76, 7.59], [-0.0, 0.0, 7.94], [-6.71, 2.78, 8.94], [-1.54, 5.75, 8.94], [-6.7, 0.11, 8.94], [-2.49, -1.44, 9.79], [-0.0, 5.76, 10.36], [-3.25, 5.89, 11.19], [-0.98, 7.2, 11.19], [-3.25, -0.13, 11.19], [0.0, 8.64, 12.01], [-2.49, 7.2, 12.6], [-1.74, 5.63, 13.42], [-1.51, 0.0, 13.42], [-6.72, 3.01, 13.42], [0.0, 5.76, 14.25], [0.0, 8.64, 14.84], [-0.76, 4.45, 15.66], [-5.97, 1.44, 15.66], [-0.76, 7.07, 15.66], [-2.49, 7.2, 16.49], [0.0, 5.76, 17.07], [-1.75, -0.13, 17.87], [-4.01, -1.44, 17.91], [-1.75, 5.88, 17.9], [-7.48, 4.32, 18.65], [-2.51, -1.44, 19.32], [-0.77, 7.31, 20.04], [-3.48, 0.02, 20.15], [-5.75, 1.3, 20.15], [-0.03, 5.8, 21.0], [-7.48, 4.32, 21.41], [-6.83, 2.77, 22.24], [-1.62, 5.84, 22.39], [-6.63, 0.08, 22.56], [-2.44, -1.2, 23.12], [-2.5, 4.31, 45.29], [-4.99, 4.31, 44.72], [-3.75, 2.15, 42.53], [-2.5, 4.31, 40.44], [-4.99, 4.31, 39.68], [-2.5, 4.31, 37.82], [-4.99, 4.31, 37.05], [-3.75, 2.15, 34.94], [-2.5, 4.31, 32.83], [-4.99, 4.31, 32.06], [-2.5, 4.31, 30.2], [-4.99, 4.31, 29.44], [-3.66, 2.15, 27.37], [-2.5, 4.32, 25.26], [-4.53, 5.51, 23.95], [-6.24, -2.17, 45.29], [-1.25, 2.15, 44.72], [-0.01, -0.0, 42.53], [-6.24, -2.16, 40.44], [-1.25, 2.15, 39.68], [-6.24, -2.16, 37.82], [-1.25, 2.15, 37.05], [-0.01, -0.01, 34.94], [-6.24, -2.16, 32.83], [-1.25, 2.15, 32.06], [-6.24, -2.16, 30.2], [-1.25, 2.15, 29.44], [-0.01, -0.0, 27.18], [-6.41, -1.97, 25.24], [-2.51, 1.95, 23.96], [-2.5, -0.01, 45.29], [-4.99, -0.01, 44.72], [-3.75, -2.16, 42.53], [-2.5, -0.01, 40.44], [-4.99, -0.01, 39.68], [-2.5, -0.0, 37.82], [-4.99, -0.0, 37.05], [-3.75, -2.16, 34.94], [-2.5, -0.01, 32.83], [-4.99, -0.01, 32.06], [-2.5, -0.0, 30.2], [-4.99, -0.0, 29.44], [-3.79, 6.4, 27.37], [-2.57, -0.25, 25.24], [-4.99, 0.0, 24.32], [-6.24, 2.15, 45.29], [-1.25, 6.47, 44.72], [-0.01, 4.31, 42.53], [-6.24, 2.15, 40.44], [-1.25, 6.47, 39.68], [-6.24, 2.15, 37.82], [-1.25, 6.47, 37.05], [-0.01, 4.31, 34.94], [-6.24, 2.15, 32.83], [-1.25, 6.47, 32.06], [-6.24, 2.15, 30.2], [-1.25, 6.47, 29.44], [-0.05, 4.39, 27.37], [-5.98, 2.23, 25.24], [-0.44, 5.49, 23.96]], "largest_force_eV_per_A": 0.043}, "notes_on_the_results": {"warnings": ["The joined cell has rearranged, moving an atom of Mg in BaMg₂P₂ by 1.4 Å, and another search could end elsewhere."]}, "run_times": ["structure search with the learned potential PET-MAD and D3 (180 atoms): 576 s on 16 vCPUs (AMD EPYC).", "r²SCAN+rVV10 potentials and edges of a bulk crystal in our DFT code, 2 runs (5 to 10 atoms): 4 to 5 s each on 16 vCPUs (AMD EPYC).", "HSE06 band edges of a bulk crystal in our DFT code, 2 runs (5 to 10 atoms): 7 to 8 s each on 16 vCPUs (AMD EPYC).", "r²SCAN+rVV10 relaxation of a slab in our DFT code, 3 runs (60 to 180 atoms): 46 to 840 s each on 16 vCPUs (AMD EPYC, Intel Xeon).", "r²SCAN+rVV10 single point of a slab in our DFT code, 3 runs (60 to 180 atoms): 43 to 419 s each on 16 vCPUs (AMD EPYC, Intel Xeon)."]}